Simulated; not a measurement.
{"title": "Diffusion of Mo through HfC, as an interstitial", "series": ["Guests in HfC, between the sites", "Mo in conducting carbides, between the sites"], "method": "Plane-wave PAW DFT in our DFT code, in a neutral periodic cell of the ideal crystal, of fixed size, at 0 K, with no zero-point energy or spin–orbit coupling. The learned potential PET-OMat-S 1.0 proposed starting structures, and gives none of the values. r²SCAN relaxed them with quicker settings: a 2×2×2 k-mesh, a smearing of 0.2 eV, coarser grids, larger cores for a host's late metals, and plane waves that fade out around 390 eV. r²SCAN's energies are single points at those structures, on a 5×5×5 mesh (interpolated from a coarser one) with that cutoff at 450 eV and a search for lower electronic and magnetic states, and are extrapolated from a smearing of 0.1 eV to none. PBEsol, RPBE and optB86b-vdW gave single points on the coarse mesh, with spin only where r²SCAN has moments and with those structures stretched to each one's own lattice, and take r²SCAN's correction for the mesh. HSE06 did likewise at r²SCAN's lattice, for r²SCAN's lowest form and highest saddle alone, though a hybrid on so coarse a mesh is unreliable in a conductor.", "search": "The potential found 9 forms and tried 37 paths between them. r²SCAN then made 12 relaxations, screened the saddles that could matter by single points, and made 1 climbing-image elastic band, from bent starts. No saddle's vibrations were calculated. The search lets the guest push out a host atom that stays near, but adds no other defect to the ideal crystal. This is diffusion through the perfect lattice, while in a real film grain boundaries are often much faster.", "definitions": "The migration barrier is the highest saddle of the lowest path found on which the guest can travel without end, over the defect's lowest form. The highest saddle over the guest's own element is the solution energy plus the barrier. The guest comes from body-centred cubic Mo. The host's formation energy takes its carbon from diamond. A relaxation volume is by how much the defect would swell a free crystal, and directions are on the conventional cell's three axes.", "known_errors": "Interstitials' barriers in compounds haven't been checked against measurements. In tests, a final mesh 1.6 times as dense moved 9 barriers by 0.01 eV on average (0.4% of their size, and 0.03 eV at most), and 21 vacancies' formation energies by 0.03 eV on average (1.4% of their size, and 0.13 eV at most). Cells of twice the size moved 14 barriers by 0.09 eV on average (3.0% of their size, and 0.39 eV at most), and 12 vacancies' formation energies by 0.07 eV on average (2.3% of their size, and 0.29 eV at most). VASP in our DFT code's place moved 7 barriers by 0.01 eV on average (0.3% of their size, and 0.02 eV at most), and 4 vacancies' formation energies by 0.01 eV on average (0.3% of their size, and 0.02 eV at most). The search can miss a lower path or form. Of 53 routes that a test searched again, twice as hard and with other potentials, 4 ended with a saddle or a resting form over 0.1 eV lower, and 2 with one that much higher, by up to 23% of the barrier. ", "host": {"name": "HfC", "structure": "rock salt", "space_group": "Fm-3m (225)", "r²SCAN lattice constants, Å": [4.641, 4.641, 4.641], "r²SCAN bulk modulus, GPa": 245, "supercell": "128 sites, at least 13.13 Å from their images", "formation energy, eV per atom": {"r²SCAN": -1.14, "PBEsol": -1.0, "RPBE": -0.97, "optB86b-vdW": -1.05}, "r²SCAN mean Bader charges, e": {"Hf": 2.07, "C": -2.07}, "r²SCAN chemical potentials, in eV from the pure elements'": {"Hf-rich (where C vacancies cost nothing)": {"Hf": -0.84, "C": -1.44}, "C-rich": {"Hf": -2.28, "C": 0.0}}}, "values": {"migration barrier, eV": {"r²SCAN": 0.91, "PBEsol": 0.66, "RPBE": 0.78, "optB86b-vdW": 0.69, "HSE06": 1.22}, "solution energy, eV": {"r²SCAN": 9.76, "PBEsol": 9.97, "RPBE": 9.38, "optB86b-vdW": 9.84}, "highest saddle over the guest's own element, eV": {"r²SCAN": 10.67, "PBEsol": 10.63, "RPBE": 10.15, "optB86b-vdW": 10.53}, "directions": "That barrier is for travel in all three dimensions.", "agreement": "r²SCAN, PBEsol, RPBE and optB86b-vdW put the migration barrier from 0.66 to 0.91 eV, a spread of 27% of r²SCAN's value."}, "rates": {"about": "Each is log₁₀ of a rate in s⁻¹, as ν exp(−E/kT) with that functional's energy. ν is 5.5 THz, the frequency in a sine-shaped well of the limiting hop's r²SCAN height, length and mass. That leaves out the entropy and the number of equivalent hops, which can add two or more decades, and an error of 0.1 eV is 0.75 decades at 400 °C.", "one interstitial's passages over the highest saddle": {"100 °C": {"r²SCAN": 0.4, "PBEsol": 3.8, "RPBE": 2.3, "optB86b-vdW": 3.5}, "400 °C": {"r²SCAN": 5.9, "PBEsol": 7.8, "RPBE": 6.9, "optB86b-vdW": 7.6}, "800 °C": {"r²SCAN": 8.5, "PBEsol": 9.6, "RPBE": 9.1, "optB86b-vdW": 9.5}}}, "the lowest form, in r²SCAN": {"form": "The guest lies off the sites, 2.0 Å from the nearest.", "guest's nearest atoms' distances, Å": {"C": [1.98, 1.98, 1.98, 1.98], "Hf": [2.47, 2.47, 2.47, 2.47]}, "guest's Bader charge, e": 0.94, "guest's Bader volume, Å³": 10.8, "guest's moment, μB": 0.0, "relaxation volume, Å³": 27.8, "atoms around the guest (x y z from it, Å)": "C -1.15 1.14 1.14; C 1.14 1.14 -1.15; C 1.14 -1.15 1.14; C -1.14 -1.14 -1.14; Hf 1.42 1.42 1.42; Hf -1.43 -1.43 1.41; Hf 1.41 -1.43 -1.43; Hf -1.43 1.41 -1.43"}, "the highest saddle, in r²SCAN": {"on a hop in which": "the guest moves 1.28 Å", "guest's nearest atoms' distances, Å": {"C": [1.94, 1.94, 2.21], "Hf": [2.24, 2.4]}, "guest's Bader charge, e": 0.81, "guest's Bader volume, Å³": 11.9, "guest's moment, μB": 0.0, "relaxation volume, Å³": 26.9, "atoms around the guest (x y z from it, Å)": "C -1.00 0.23 1.65; C 1.65 0.23 -1.00; C -0.88 -1.83 -0.88; Hf -1.57 0.30 -1.57; Hf 1.69 0.25 1.69; C -0.91 2.36 -0.91; Hf -0.96 -2.17 1.51; Hf 1.51 -2.17 -0.96; C 1.41 -2.06 1.41; Hf -0.93 2.53 1.44; Hf 1.44 2.53 -0.93; C 1.43 2.52 1.43"}, "path": {"about": "Energies here are r²SCAN's with the quicker settings, over form A, which is the lowest with the final ones. These hops can be repeated without end, and each round advances the guest by 1.64 Å along [0 1 1] on average.", "forms": {"A": {"energy, eV": 0.0, "form": "The guest lies off the sites, 2.0 Å from the nearest."}, "B": {"energy, eV": 0.87, "form": "The guest lies off the sites, 1.12 Å from the nearest. Empty or shared site: Hf (1.1 Å from the guest). An atom of Hf (2.2 Å from the guest) lies off the sites, 2.03 Å from an atom of C."}}, "hops": [{"from": "A", "to": "B", "in which": "the guest moves 1.28 Å", "top, eV": 0.99}, {"from": "B", "to": "A", "in which": "the guest moves 1.28 Å", "top, eV": 0.99}]}, "run_times": ["r²SCAN relaxation of the perfect supercell, in our DFT code (128 atoms): 133 s on 16 vCPUs (AMD EPYC).", "r²SCAN single points at the full cutoff, on the fine mesh with a search for lower electronic states, and on the coarse mesh, in our DFT code, 3 runs (128 to 129 atoms): 469 to 1,969 s each on 32 vCPUs (AMD EPYC, Intel Xeon).", "single points in PBEsol, RPBE, optB86b-vdW, in our DFT code, 2 runs (128 to 129 atoms): 237 to 2,616 s each on 8 vCPUs (AMD EPYC, Intel Xeon).", "relaxations of a reference crystal or molecule in each functional, in our DFT code, 8 runs (1 to 8 atoms): 5 to 24 s each on 8 vCPUs (AMD EPYC).", "a search for forms and paths with the learned potential PET-OMat-S 1.0, which only proposes structures (129 atoms): 643 s on 8 vCPUs (Intel Xeon).", "a stretch of the search for the lowest path, which is many r²SCAN relaxations and elastic bands, in our DFT code, 2 runs (129 atoms): 2,663 to 3,299 s each on 16 vCPUs (AMD EPYC 9755, Intel Xeon).", "single points in HSE06, in our DFT code (129 atoms): 76 s on one H100."]}